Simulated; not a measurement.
{"subject": "a clean grain boundary", "material": "CoSi (B20)", "boundary": "(110) twin boundary", "method": "Plane-wave PAW DFT in our DFT code, at 0 K, without vibrations or spin–orbit coupling, with r²SCAN from a ferromagnetic start, as it made the boundary magnetic. The cell is a periodic bicrystal of 124 atoms, with two equivalent boundaries about 12 Å apart. r²SCAN relaxed its atoms (to 0.01 eV/Å, from a shaken start in place of the program's test for saddles) and its third vector, with the other two held at r²SCAN's bulk lattice. The boundary's energy is the bicrystal's excess over the perfect crystal, on the same k-points in the plane. The work of separation is the energy to part one boundary into two faces in the same repeat, so it has no plastic work and no larger reconstruction. The faces are as the cut leaves them, and may keep part of the boundary. They may also be rough, or rebuild within that repeat as they relax. r²SCAN relaxed the faces on a coarser mesh, and their energy is on the bicrystal's. The values in PBEsol and RPBE are single points on r²SCAN's structures, scaled evenly to each method's own bulk volume. The bicrystal's mesh has 64 k-points, a Gaussian smearing of 0.15 eV is extrapolated to none, and the smooth cutoff's middle is 510 eV in r²SCAN, 450 eV in PBEsol and 450 eV in RPBE. The search for lower electronic states was on for these energies.", "search": "Potentials only proposed the structures. 4,285 trials, many with annealing, varied the grains' slide and the boundary's number of atoms, in repeats of up to 3 coincidence cells, at the crystal's own composition. Most ran on the learned potential NEP89, and the learned potential PET-MAD ranked the best. The first two searches, which were independent, ended on the same energy. r²SCAN relaxed 7 candidates, and this is the lowest that ended soundly, or the simplest within 0.003 J/m² plus 0.7% of it. The cut is the weaker in r²SCAN of the two weakest that the potential found in 420 trials. It tried flat and wavy cuts, and others from annealing which side each atom goes to, on a fitted count of broken bonds.", "lab_check": "Our energies of conducting compounds' boundaries have no lab check, as we found no usable measurement.", "our_tests": "These are of samples from all our crystals. Of 62 boundaries searched again, about three times as long and from other seeds, 4 fell by 3 to 5% in energy and no other by over 1%. In 30, grains 1.7 times as thick changed the energy by 1.3% on average (at most 6.5%), and the excess volume by 0.03 Å (10% of its mean). Relaxing 13 again, with no symmetry and the program's own tolerances and test for saddles, left 12 within 0.5%, while one grain of the other transformed. On six, VASP's r²SCAN was within 3% of our DFT code's in the work of separation, and in the energy within 4%, or 0.003 J/m² for a twin of 0.02.", "doubts": ["Its work of separation is an upper bound, as a larger repeat or a further search may find a weaker cut.", "In r²SCAN and RPBE the bicrystal is spin-polarised.", "Some of these results are doubtful; see the notes after them."], "geometry": {"relation": "The upper grain is the lower one turned by 180° about the boundary's normal.", "disorientation_deg": 90, "lower_grain's_directions": {"x": "[001]", "y": "[1-10]"}, "r²SCAN_lattice_constants_A": [4.382, 4.382, 4.382], "in_series": ["twins by 180° on planes through [001], at 90° (twice the plane's angle to (100))", "twins by 180° on planes through [1-10], at 180° (twice the plane's angle to (001))"]}, "boundary_energy_J_m2": {"r²SCAN": 0.925, "PBEsol": 1.16, "RPBE": 0.921}, "work_of_separation_J_m2": {"r²SCAN": 3.47, "PBEsol": 3.96, "RPBE": 2.96}, "agreement": "The methods agree on the sign of the boundary's energy, and span 26% of r²SCAN's value. The methods agree on the sign of the work of separation, and span 29% of r²SCAN's value.", "r²SCAN_plain_faces": {"about": "r²SCAN relaxed the perfect crystal's slab, 14 Å thick or more and in its smallest repeat, at the flat cut on this plane that the potential found weakest. Where the grains' planes differ, it's the mean of their two slabs. The work to those faces is the work of that cleaving less the boundary's energy.", "work_of_cleaving_the_perfect_crystal_J_m2": 4.12, "work_of_separation_to_those_faces_J_m2": 3.2}, "r²SCAN_form": {"about": "A bond joins unlike atoms within 2.99 Å, so any between like atoms go uncounted. An atom is disturbed if its nearest shells, of twelve or more atoms, lie, as a root mean square, over a tenth of the shortest bond from their places in either grain. A hole's radius is the distance from its middle to the nearest nucleus. Counts are for one boundary.", "excess_volume_A3_per_A2": 0.42, "repeat_in_coincidence_cells": 2, "repeat's_area_A2": 54.3, "the_boundary's_plane_is": "no mirror or glide plane", "disturbed_atoms_per_nm2": 47.9, "net_bonds_missing_per_nm2": 12.9, "bonds_cut_in_separation_per_nm2": 36.8, "shortest_distances_A": {"bicrystal": {"Co–Co": 2.61, "Co–Si": 2.15, "Si–Si": 2.6}, "bulk": {"Co–Co": 2.7, "Co–Si": 2.29, "Si–Si": 2.71}}, "roomiest_hole's_radius_A": {"bicrystal": 2.07, "bulk": 1.79}}, "r²SCAN_sites": {"about": "The 12 most disturbed of the boundary's unlike sites, and then the bulk's.", "columns": ["element", "height_over_the_boundary_A", "in_each_repeat", "bonds", "shortest_bond_A", "mean_bond_A", "voronoi_volume_A3", "bader_charge_e", "moment_muB"], "rows": [["Si", 0.0, 1, 6, 2.51, 2.66, 13.8, 0.27, 0.0], ["Co", 0.04, 2, 6, 2.15, 2.3, 10.8, -0.73, 0.31], ["Co", 0.0, 1, 6, 2.2, 2.38, 11.9, -0.32, 0.79], ["Co", 0.82, 2, 7, 2.2, 2.4, 11.1, -0.54, 0.16], ["Si", 0.7, 2, 6, 2.2, 2.32, 11.9, 0.58, -0.04], ["Co", 0.77, 2, 6, 2.23, 2.36, 11.5, -0.37, 0.6], ["Si", 1.87, 2, 6, 2.15, 2.29, 10.7, 0.68, -0.01], ["Si", 1.35, 2, 7, 2.28, 2.35, 11.4, 0.48, -0.04], ["Co", 2.31, 2, 7, 2.24, 2.4, 11.6, -0.49, 0.11], ["Si", 2.39, 2, 6, 2.24, 2.32, 11.2, 0.46, -0.01], ["Si", 1.71, 2, 7, 2.19, 2.36, 11.3, 0.48, -0.04], ["Co", 3.02, 2, 6, 2.25, 2.32, 11.3, -0.47, 0.43], ["Co", "bulk", null, 7, 2.29, 2.35, 10.5, -0.53, 0.0], ["Si", "bulk", null, 7, 2.29, 2.35, 10.6, 0.53, 0.0]]}, "r²SCAN_other_forms": [{"repeat_in_coincidence_cells": 2, "boundary_energy_J_m2": 0.972, "excess_volume_A3_per_A2": 0.43}, {"repeat_in_coincidence_cells": 3, "boundary_energy_J_m2": 0.98, "excess_volume_A3_per_A2": 0.33}], "r²SCAN_structure": {"about": "The relaxed bicrystal, in Cartesian Å. One boundary lies at z = 12.48, and the other at about 0.", "cell": [[8.765, 0.0, 0.0], [0.0, 6.198, 0.0], [0.0, 0.0, 24.854]], "atoms": ["Co 3.38 0.73 0.01", "Co 1.09 5.47 0.05", "Si 5.48 5.55 0.05", "Co 7.57 0.73 0.10", "Si 7.89 4.78 0.75", "Co 2.19 3.04 0.82", "Co 6.51 3.07 0.87", "Si 8.70 2.29 1.38", "Si 4.30 2.37 1.41", "Si 2.09 0.74 1.77", "Si 6.43 0.89 1.92", "Si 1.31 4.47 2.31", "Co 8.72 0.12 2.35", "Co 4.38 0.12 2.36", "Si 5.59 4.44 2.45", "Co 7.79 3.86 3.01", "Co 3.37 3.85 3.08", "Co 1.23 2.30 3.26", "Co 5.59 2.35 3.35", "Co 2.13 6.08 3.89", "Si 3.46 1.74 3.94", "Si 7.84 1.75 3.95", "Co 6.51 6.08 3.96", "Si 8.65 5.41 4.50", "Si 4.26 5.43 4.51", "Si 2.07 3.87 4.91", "Si 6.47 3.89 4.92", "Co 8.70 3.23 5.48", "Si 1.26 1.35 5.49", "Co 4.32 3.23 5.50", "Si 5.64 1.36 5.52", "Co 3.39 0.77 6.13", "Co 7.79 0.78 6.15", "Co 1.20 5.42 6.39", "Co 5.60 5.43 6.40", "Si 3.45 4.84 7.02", "Co 2.12 2.97 7.03", "Si 7.83 4.85 7.04", "Co 6.52 2.97 7.05", "Si 8.65 2.33 7.61", "Si 4.28 2.31 7.62", "Si 2.07 0.77 8.02", "Si 6.46 0.79 8.03", "Co 4.31 0.12 8.58", "Si 5.65 4.45 8.58", "Si 1.27 4.46 8.59", "Co 8.70 0.12 8.64", "Co 3.39 3.85 9.18", "Co 7.80 3.90 9.27", "Co 1.18 2.35 9.45", "Co 5.60 2.33 9.52", "Si 3.40 1.76 10.09", "Co 2.19 6.07 10.17", "Co 6.53 6.08 10.18", "Si 7.88 1.73 10.22", "Si 4.24 5.31 10.61", "Si 8.66 5.46 10.76", "Si 2.11 3.82 11.13", "Si 6.51 3.91 11.15", "Co 4.32 3.13 11.66", "Co 0.00 3.15 11.71", "Si 5.70 1.42 11.78", "Co 5.38 5.46 12.43", "Co 7.67 0.73 12.48", "Si 3.29 0.64 12.48", "Co 1.19 5.46 12.52", "Si 0.88 1.42 13.17", "Co 6.57 3.15 13.25", "Co 2.26 3.13 13.30", "Si 0.06 3.91 13.81", "Si 4.47 3.82 13.83", "Si 6.68 5.46 14.19", "Si 2.33 5.31 14.35", "Si 7.46 1.73 14.74", "Co 0.05 6.08 14.78", "Co 4.39 6.07 14.79", "Si 3.18 1.76 14.87", "Co 0.97 2.33 15.44", "Co 5.40 2.35 15.50", "Co 7.54 3.90 15.68", "Co 3.18 3.85 15.78", "Co 6.64 0.11 16.32", "Si 5.31 4.46 16.36", "Si 0.92 4.44 16.38", "Co 2.26 0.12 16.38", "Si 0.11 0.78 16.93", "Si 4.50 0.77 16.94", "Si 6.69 2.33 17.34", "Si 2.29 2.31 17.35", "Co 0.06 2.97 17.91", "Si 7.51 4.85 17.92", "Co 4.45 2.97 17.93", "Si 3.13 4.84 17.94", "Co 5.37 5.43 18.56", "Co 0.98 5.42 18.58", "Co 7.56 0.77 18.81", "Co 3.17 0.77 18.82", "Si 5.32 1.36 19.44", "Co 6.64 3.23 19.46", "Si 0.93 1.35 19.47", "Co 2.25 3.23 19.48", "Si 0.12 3.87 20.04", "Si 4.49 3.89 20.04", "Si 6.69 5.43 20.45", "Si 2.30 5.41 20.46", "Co 4.45 6.08 21.00", "Si 3.11 1.75 21.01", "Si 7.50 1.74 21.02", "Co 0.06 6.08 21.06", "Co 5.37 2.35 21.61", "Co 0.96 2.30 21.70", "Co 7.59 3.85 21.88", "Co 3.16 3.86 21.95", "Si 5.37 4.44 22.51", "Co 6.58 0.13 22.60", "Co 2.24 0.12 22.60", "Si 0.88 4.47 22.65", "Si 4.52 0.89 23.04", "Si 0.10 0.74 23.19", "Si 6.66 2.37 23.55", "Si 2.25 2.29 23.57", "Co 4.45 3.07 24.09", "Co 8.76 3.04 24.14", "Si 3.07 4.78 24.21"]}, "notes_on_the_results": {"doubts": ["r²SCAN gives this crystal's boundaries and faces moments that are weaker or absent in our other methods, and which may be its error. ", "Few or none of the search's random starts led straight to this form, so a lower one may well exist.", "In r²SCAN, PBEsol and RPBE the cleaved cell is spin-polarised."]}, "run_times": ["search for the boundary's low forms, on the learned potential NEP89 (in LAMMPS) and the learned potential PET-MAD, 5 runs: 1,210 to 1,618 s each on 16 vCPUs (AMD EPYC, Intel Xeon).", "r²SCAN relaxation of the bulk, in our DFT code (8 atoms): 51 s on 16 vCPUs (AMD EPYC).", "r²SCAN relaxation of one form of the boundary, with single points of it and of the perfect crystal, in our DFT code, 5 runs (64 to 124 atoms): 155 to 355 s each on 16 vCPUs (AMD EPYC).", "r²SCAN relaxation of one form of the boundary, with single points of it and of the perfect crystal, in our DFT code, 8 runs (76 to 188 atoms): 244 to 1,474 s each on 32 vCPUs (AMD EPYC).", "choice of the supercell (248 atoms): 2 s on 16 vCPUs (AMD EPYC).", "r²SCAN relaxation of the boundary's supercell, in our DFT code, 2 runs (248 atoms): 75 to 117 s each on 32 vCPUs (AMD EPYC).", "search for the weakest cut, on the learned potential PET-MAD, 2 runs (124 atoms): 74 to 178 s each on 16 vCPUs (AMD EPYC, Intel Xeon).", "r²SCAN relaxation and single point of the cleaved cell, in our DFT code, 4 runs (124 atoms): 3,373 to 8,246 s each on 32 vCPUs (AMD EPYC).", "r²SCAN single points of the bicrystal and the perfect crystal, in our DFT code, 4 runs (124 to 188 atoms): 1,074 to 2,940 s each on 32 vCPUs (AMD EPYC).", "search for the weakest cut, by annealing on broken bonds and then on the learned potential PET-MAD (124 atoms): 754 s on 16 vCPUs (AMD EPYC).", "r²SCAN relaxation and single point of the cleaved cell, in our DFT code, 3 runs (40 to 124 atoms): 41 to 251 s each on one H100.", "PBEsol relaxation of the bulk, in our DFT code (8 atoms): 31 s on 16 vCPUs (AMD EPYC).", "PBEsol single points of the bicrystal and the perfect crystal, in our DFT code (124 atoms): 593 s on 16 vCPUs (AMD EPYC).", "PBEsol single point of the cleaved cell, in our DFT code (124 atoms): 89 s on one H100.", "RPBE relaxation of the bulk, in our DFT code (8 atoms): 30 s on 16 vCPUs (AMD EPYC).", "RPBE single points of the bicrystal and the perfect crystal, in our DFT code, in which at least one calculation stopped for want of memory (124 atoms): 880 s on 16 vCPUs (AMD EPYC).", "RPBE single points of the bicrystal and the perfect crystal, in our DFT code (124 atoms): 556 s on 32 vCPUs (AMD EPYC).", "RPBE single point of the cleaved cell, in our DFT code (124 atoms): 73 s on one H100.", "search for the perfect crystal's weakest flat cut, on the learned potential PET-MAD (40 atoms): 23 s on 8 vCPUs (Intel Xeon)."]}